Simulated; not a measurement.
{"film": "amorphous In–Ga–Zn oxide (In:Ga:Zn = 5:1:3)", "defect": "a doubly ionised oxygen vacancy", "series": "Oxygen vacancies in whole cells of amorphous In–Ga–Zn oxides, from film to film", "method": "Plane-wave PAW DFT in our DFT code, at the one k-point (¼, ¼, ¼) and at the film's own fixed lattice. r²SCAN found the structures, with the middle of a smooth cutoff at 330 eV in the searches and then at 540 eV. HSE06, DD-PBE0 and HISS are single points at those structures, at 510 eV. DD-PBE0 has 1/ε∞ = 0.255 of exact exchange, by the film's calculated ε∞, and HISS is a double range-separated hybrid. An even number of electrons was relaxed without spin, and then tested for a lower magnetic state in r²SCAN, but not in the hybrids. \"HSE06, relaxed\" has each structure converged again in HSE06. The search alone was at the k-point (½, ½, ½). A site is named by the metals about its O in the perfect film. A vacancy's site is the O's place that is left over when all O are matched to those by the least movement. The vacancy was relaxed at every O, and again with each near O halfway into it. Further starts came from a learned potential, which relaxed nine hard shakes at every O, and annealed the 16 lowest sites for 16 ps at up to 900 K. The neutral vacancy was relaxed at every O and about the lowest ionised forms, with metals drawn together, but had no anneal of its own, which may raise the level. A neutral form counts only if it keeps its electrons, though one that gives them to the conduction band may lie lower. A minimum or a hop wasn't kept if its atoms that move over 0.5 Å (16 or more, for a neutral form) form a chain across the cell, and so join their own images. A glass can relax for good when it's disturbed. So at low or limiting minima the defect was undone and the film relaxed, and any gain of over 0.05 eV was added back there, and at each minimum that is nearer to that film than to the first. That test can miss a gain, so a low site may still owe some of its depth to one. It can also find a gain that a form hadn't taken, which puts that form too high. A vacancy's O was put back in its own place and in other holes, 24 of them for the lowest sites. Hops between those minima were then tried in rounds, the likeliest to carry the flow first, by nudged elastic bands, and each saddle was converged and relaxed down both sides. It gets the lesser of their gains, and lies no lower than either. A converged elastic band also joins its own ends, at its top, and a low one that failed to was run longer, with twice the images. A band can step over a narrow saddle or a gain, or pass through a minimum or a hop that spans the cell, and so may join its ends too low. A minimum's chain across the cell was counted from the first film. But once the search had ended, up to two refused minima of charge +2 were tested further, if they lay over 0.05 eV under the lowest and had no chain as counted from a film that had relaxed for good. Each was kept if it stayed that low after more tests for a gain, and also after allowing for its change against plain vacancies in a cell four times as large. A gain that those tests found was also added back at any kept minimum that is nearer to its film than to every earlier one. The long-range barrier is the top of the lowest way that was found from a site to its own periodic image, over the cell's lowest site, without the zero-point energy. The diffusivity D is that of one defect in equilibrium on the whole periodic network, as the mean of three axes. The search aims at the lowest way in any direction, so D is often that of one channel, which repeats from cell to cell. Rates are from harmonic transition-state theory with quantum modes and no thermal expansion, times Skodje and Truhlar's tunnelling factor for a parabolic barrier. A prefactor is one saddle's rate divided by exp(−barrier/kT), so it includes the zero-point energy, which the barrier leaves out. Every method's rate has r²SCAN's prefactor, in which any other mode within 15 cm⁻¹ of zero counts as 15. The modes are the whole cell's, at the search's settings. A site's share of the time includes its vibrations' free energy, and a rate from the lowest site counts only for that site's share. Only the sites and saddles that matter most were converged at 540 eV, and have their own hybrids and modes. The rest keep the search's energies, moved as those moved on average, though a hybrid can reorder them by a few tenths of an eV. A linear fit of ours, of the hybrids' energies to interatomic distances, then picked any further minima of charge +2 that a hybrid might put under the lowest, and up to three of those were converged too. One was passed over if it lay in another relaxed film, or if its own or a neighbour's undoing showed a gain in r²SCAN, or by that fit one of over half its depth in a hybrid. No value is the fit's. It also picked saddles to converge, where their assumed heights made a hybrid's way across seem too low or too high. A step's free energy is never taken as lower than that of either end. Where unconverged minima more than halved D in that way, the weightiest were converged too. A missed hop would make D too low, and a missed deeper site too high. A real film also has rarer and deeper sites than one cell, and other defects that trap, so fewer defects should move more slowly there. A formation energy has the Fermi level at the same method's conduction edge, with the atoms at rest, counts O from ½O₂ and H from ½H₂, and has Kumagai and Oba's correction for a charge's images, as the mean over the cell's converged structures at that charge. The level is the Fermi level at which the lowest forms that were found at the two charges tie, wherever they lie in the cell. It's counted from that edge, so one in the gap is negative. D is the vacancy's, as the net flow of O that it carries, and not a tracer's. D at the edge is for the Fermi level at the conduction edge, if the ionised vacancy freely becomes the cell's lowest neutral one, which is assumed not to move. That one's hops would raise it, and a lower neutral form would lower it. It leaves out the charge +1, and the change in vibrations between those two. In, Ga and Zn count as bonded to O within 2.65, 2.35 and 2.5 Å, and to H within 2.45, 2.2 and 2.25. A bond to O is broken or made if it passes that by 0.15 Å on both sides.", "film's_making": "The film is modelled by 6 cubic, periodic and stoichiometric cells of 168 atoms, with no surface and no hydrogen of their own. A learned potential cooled each from a melt, at 10 K/ps from 1,900 to 700 K, at no pressure. 2 more of this film's cells were dropped for beginning to crystallise. r²SCAN relaxed the cells to zero pressure, though a cube keeps a shear stress of about 1 GPa, and aged them: it put a vacancy (neutral, and +2) or a proton at each O, or a hydride beside each metal atom, relaxed, undid that and relaxed again, and kept any form that was over 0.04 eV lower with no O–O or metal–metal bond. A wider search can still find lower ones. A sputtered or ALD film isn't made so, and its structure may differ.", "known_errors": "An ionised vacancy's change fills much of so small a cell, so one cell's figures are rough. In six cells of different compositions, r²SCAN's search went on with more starts at every O, about 65% more hops and a longer anneal at 1,000 K. That found a lower way across in three, by 0.10 to 0.32 eV, and moved the barrier by 0.13 eV (root mean square; 9%) and D at 300 °C by 0.9 of a decade. In 12 cells the lowest site and the two weightiest saddles were converged again in a cell eight times as large, in r²SCAN at the lower cutoff and with no new search. The heights of 19 saddles moved by 0.27 eV (root mean square; 19% of the mean barrier), and by up to 0.8, while 5 didn't converge. None of those cells was of lowered density. A minimum that is nearer to several relaxed films than to the first takes the greatest of their gains, which may be too much. At the search's own sites every method takes r²SCAN's gain, which the lowest has in about a third of the cells. Some of a site's depth in a hybrid may be a gain of the film's that r²SCAN lacks. The remaining tests were of single hops in such films. At the full cutoff and with opposite finite differences, 12 hops' r²SCAN prefactors moved by 0.08 of a decade (root mean square; 20%), but the harmonic approximation itself wasn't tested. At the same structures, 31 r²SCAN barriers differed in VASP by 0.05 eV (root mean square; 6%). Against the RPA at the same structures, 36 barriers of defects with H were on average 12% lower in r²SCAN, and 7 to 8% in HSE06 and DD-PBE0, while HISS's scattered by 12%. For 24 of bare vacancies, the root mean square difference was 5% in HSE06 and DD-PBE0, 10% in r²SCAN and 14% in HISS.", "lab_check": "We found no measured barrier or rate that is known to be this defect's, so these values are unchecked. Models of films' anneals and transistors' drift that were built on like calculations have missed their tests against measurements.", "cell": {"name": "cell 6", "atoms": "In40 Ga8 Zn24 O96", "side_Å": 12.89, "film's_density_g/cm³": 6.31, "defects_per_cm³": "5e+20"}, "search": "710 relaxations and 630 tried hops gave 556 minima and 333 saddles that were kept. Of those, 6 sites and 10 tops were converged at 540 eV and kept, which in r²SCAN at 300 °C have 79% of the defect's time and 52% of the resistance. The main ones are given.", "lowest_sites": [{"site": "O 113 (In3Ga)", "film's_change": {"furthest_move": "O by 1.60 Å", "move_over_0.5_Å": "9 O and 4 Zn", "bonds_broken": "2 In–O, 1 Ga–O and 5 Zn–O", "bonds_made": "4 In–O and 6 Zn–O"}, "over_the_lowest_eV": {"r²SCAN": 0.0, "HSE06": 0.0, "DD-PBE0": 0.0, "HISS": 0.03, "HSE06, relaxed": 0.0}, "share_of_the_defect's_time_in_r²SCAN": {"100 °C": "72%", "400 °C": "23%"}}, {"site": "O 113 (In3Ga)", "film's_change": {"furthest_move": "O by 1.63 Å", "move_over_0.5_Å": "10 O, 5 Zn and 2 In", "bonds_broken": "4 In–O, 1 Ga–O and 7 Zn–O", "bonds_made": "5 In–O and 7 Zn–O"}, "over_the_lowest_eV": {"r²SCAN": 0.09, "HSE06": 0.05, "DD-PBE0": 0.04, "HISS": 0.0, "HSE06, relaxed": 0.05}, "share_of_the_defect's_time_in_r²SCAN": {"100 °C": "3%", "400 °C": "3%"}}], "lowest_way_across_in_r²SCAN": {"steps": 26, "sites": "O 94 (In4), O 125 (In4), O 98 (In3), O 125 (In4), O 98 (In3), O 151 (In2Zn2), O 101 (InGaZn2), O 118 (InZn2), O 101 (InGaZn2), O 155 (In2Zn2), O 153 (In2Zn2), O 72 (In2Zn), O 153 (In2Zn2), O 119 (InZn3), O 94 (In4)"}, "limiting_steps": [{"step": "O moves into the vacancy", "top": "a saddle", "sites": ["In2Zn2", "In2Zn2"], "O_moves_Å": 1.53, "film's_change": {"furthest_move": "O by 1.53 Å", "move_over_0.5_Å": "5 O", "bonds_broken": "3 In–O and 1 Ga–O", "bonds_made": "3 In–O and 1 Zn–O"}, "moving_O's_metals": "Zn at 1.82 Å (4 O), In at 2.11 Å (5 O), In at 2.27 Å (6 O)", "atoms_within_3.5_Å_of_the_moving_O_xyz": "O 0.00 0.00 0.00; Zn 0.96 -1.03 1.15; In -0.83 0.43 -1.89; In -1.71 0.61 1.37; O -1.53 1.88 -0.48; In 0.37 2.83 0.18; O -0.46 -0.89 2.69; O -0.92 -1.62 -2.50; O 0.51 -2.97 0.83; In -0.42 -2.94 -0.99; O -2.85 -1.13 1.06; O -0.84 2.34 2.10; O 0.67 1.36 -2.95; In -1.49 -2.51 1.89", "imaginary_wavenumber_cm⁻¹": 130, "over_the_lowest_site_eV": {"r²SCAN": 1.06, "HSE06": 1.21, "DD-PBE0": 1.22, "HISS": 1.39, "HSE06, relaxed": 1.2}, "prefactor_from_r²SCAN's_lowest_site_THz": {"100 °C": 97.0, "200 °C": 80.0, "300 °C": 72.0, "400 °C": 67.0}, "share_of_the_network's_resistance_in_r²SCAN": {"100 °C": "35%", "400 °C": "20%"}}, {"step": "O moves into the vacancy, with the top in another O's lesser move, which is the one given", "top": "a saddle", "sites": ["InZn3", "In4"], "O_moves_Å": 0.5, "film's_change": {"furthest_move": "O by 1.51 Å", "move_over_0.5_Å": "3 O and 2 In", "bonds_broken": "3 In–O", "bonds_made": "4 In–O and 1 Zn–O"}, "moving_O's_metals": "Zn at 2.00 Å (4 O), In at 2.08 Å (5 O), In at 2.19 Å (5 O)", "atoms_within_3.5_Å_of_the_moving_O_xyz": "O 0.00 0.00 0.00; Zn 0.40 1.61 1.12; In 1.61 -1.32 -0.01; In -1.54 -1.18 -1.02; In -0.72 2.03 -1.64; O 0.27 -2.22 -1.60; O -1.31 2.40 0.37; O -1.98 0.51 -2.18; O -2.96 -0.64 0.59; O 1.19 0.94 2.78; O 1.82 0.59 -2.67; O 3.19 -0.36 0.91; In -2.87 1.40 1.27", "imaginary_wavenumber_cm⁻¹": 72, "over_the_lowest_site_eV": {"r²SCAN": 1.15, "HSE06": 1.46, "DD-PBE0": 1.48, "HISS": 1.88, "HSE06, relaxed": 1.44}, "prefactor_from_r²SCAN's_lowest_site_THz": {"100 °C": 3200.0, "200 °C": 2100.0, "300 °C": 1700.0, "400 °C": 1500.0}, "share_of_the_network's_resistance_in_r²SCAN": {"100 °C": "18%", "400 °C": "5%"}, "sets_the_barrier_in": ["r²SCAN"]}, {"step": "O moves into the vacancy", "top": "a saddle", "sites": ["InGa2", "In2Zn2"], "O_moves_Å": 2.49, "film's_change": {"furthest_move": "O by 2.49 Å", "move_over_0.5_Å": "3 O and 1 Zn", "bonds_broken": "2 In–O and 3 Zn–O", "bonds_made": "1 In–O and 1 Ga–O"}, "moving_O's_metals": "Zn at 1.87 Å (4 O), In at 1.99 Å (5 O), In at 2.26 Å (6 O)", "atoms_within_3.5_Å_of_the_moving_O_xyz": "O 0.00 0.00 0.00; Zn -1.85 -0.17 0.19; In 1.48 -0.81 -1.06; In 0.58 -0.94 1.97; Ga 0.23 2.18 1.10; O 1.47 0.95 1.74; O -1.57 1.53 1.44; O -1.65 -1.23 1.91; O 2.17 -1.88 0.71; O -2.67 -1.01 -1.27; O 0.40 -2.25 -2.32; O -0.26 3.30 -0.26; O 3.27 0.43 -0.60; O 1.79 0.05 -2.91; Ga -1.85 0.38 2.90", "imaginary_wavenumber_cm⁻¹": 56, "over_the_lowest_site_eV": {"r²SCAN": 1.27, "HSE06": 1.45, "DD-PBE0": 1.45, "HISS": 1.66, "HSE06, relaxed": 1.46}, "prefactor_from_r²SCAN's_lowest_site_THz": {"100 °C": 790.0, "200 °C": 660.0, "300 °C": 600.0, "400 °C": 570.0}, "share_of_the_network's_resistance_in_r²SCAN": {"100 °C": "1%", "400 °C": "8%"}}, {"step": "O moves into the vacancy", "top": "a saddle", "sites": ["In2Zn2", "In3Zn"], "O_moves_Å": 1.97, "film's_change": {"furthest_move": "O by 1.97 Å", "move_over_0.5_Å": "4 O, 1 Zn and 1 In", "bonds_broken": "3 In–O and 1 Zn–O", "bonds_made": "4 In–O and 1 Zn–O"}, "moving_O's_metals": "Zn at 1.90 Å (4 O), In at 2.09 Å (5 O), In at 2.33 Å (6 O)", "atoms_within_3.5_Å_of_the_moving_O_xyz": "O 0.00 0.00 0.00; Zn 1.69 -0.80 0.30; In -0.91 -1.72 -0.74; In 0.68 2.22 -0.15; Zn -1.41 1.44 1.69; O -1.58 2.12 -0.40; O 2.30 1.08 0.98; O 0.98 -2.75 -0.24; O -1.49 -2.49 1.20; O 0.17 2.56 1.94; O -3.03 -1.26 -0.72; O 1.54 2.19 -2.08; In -0.37 -1.93 2.80; In 1.32 0.45 -3.20; O -0.78 0.33 -3.39", "imaginary_wavenumber_cm⁻¹": 89, "over_the_lowest_site_eV": {"r²SCAN": 1.23, "HSE06": 1.35, "DD-PBE0": 1.36, "HISS": 1.57, "HSE06, relaxed": 1.34}, "prefactor_from_r²SCAN's_lowest_site_THz": {"100 °C": 220.0, "200 °C": 190.0, "300 °C": 170.0, "400 °C": 160.0}, "share_of_the_network's_resistance_in_r²SCAN": {"100 °C": "1%", "400 °C": "4%"}, "sets_the_barrier_in": ["HSE06", "DD-PBE0", "HISS", "HSE06, relaxed"]}], "long-range_barrier_eV": {"r²SCAN": 1.15, "HSE06": 1.35, "DD-PBE0": 1.36, "HISS": 1.57, "HSE06, relaxed": 1.33}, "its_range_across_methods": {"eV": 0.42, "percent_of_their_mean": 31}, "that_barrier_plus_the_lowest_site's_formation_energy_eV": {"r²SCAN": 2.51, "HSE06": 2.63, "DD-PBE0": 3.29, "HISS": 3.63, "HSE06, relaxed": 2.67}, "plainly_relaxed_vacancies_over_the_lowest_site_in_r²SCAN_eV": {"least": 0.19, "median": 1.28}, "level_(+2/0)_between_the_lowest_forms,_from_the_conduction_edge_eV": {"r²SCAN": 0.69, "HSE06": 0.62, "DD-PBE0": 0.3, "HISS": 0.37, "HSE06, relaxed": 0.58}, "diffusivity": {"100 °C": {"log10_of_D_in_cm²/s": {"r²SCAN": -14.7, "HSE06": -17.4, "DD-PBE0": -17.6, "HISS": -20.7, "HSE06, relaxed": -17.3}, "range_in_decades": 6.0, "log10_of_D_at_the_edge": "the same"}, "200 °C": {"log10_of_D_in_cm²/s": {"r²SCAN": -11.9, "HSE06": -13.7, "DD-PBE0": -13.8, "HISS": -16.2, "HSE06, relaxed": -13.6}, "range_in_decades": 4.4, "log10_of_D_at_the_edge": "the same"}, "300 °C": {"log10_of_D_in_cm²/s": {"r²SCAN": -10.0, "HSE06": -11.3, "DD-PBE0": -11.4, "HISS": -13.3, "HSE06, relaxed": -11.2}, "range_in_decades": 3.3, "log10_of_D_at_the_edge": "the same"}, "400 °C": {"log10_of_D_in_cm²/s": {"r²SCAN": -8.8, "HSE06": -9.6, "DD-PBE0": -9.7, "HISS": -11.3, "HSE06, relaxed": -9.6}, "range_in_decades": 2.5, "log10_of_D_at_the_edge": "the same"}}, "Arrhenius_fit_of_D": {"activation_energy_eV": {"r²SCAN": 0.99, "HSE06": 1.3, "DD-PBE0": 1.31, "HISS": 1.56, "HSE06, relaxed": 1.29}, "log10_of_D0_in_cm²/s": {"r²SCAN": -1.4, "HSE06": 0.1, "DD-PBE0": 0.1, "HISS": 0.4, "HSE06, relaxed": 0.1}}, "notes": ["The defect was undone at 80 minima of charge +2, and the film gained under 0.05 eV at each."], "run_times": ["rough r²SCAN relaxations of a search, in our DFT code, 276 runs (168 atoms): 70 to 1,078 s each on 4 vCPUs (AMD EPYC, Intel Xeon).", "rough r²SCAN searches for saddles, from guesses or nudged elastic bands, with their descents, in our DFT code, 270 runs (167 atoms): 142 to 4,452 s each on 4 vCPUs (AMD EPYC, Intel Xeon).", "rough r²SCAN nudged elastic bands with twice the images, and their saddles and descents, in our DFT code (167 atoms): 1,270 s on 8 vCPUs (AMD EPYC).", "r²SCAN relaxation and single point, in our DFT code, 6 runs (167 atoms): 177 to 394 s each on 8 vCPUs (AMD EPYC, Intel Xeon).", "single points in HSE06, DD-PBE0, HISS, with the search for lower states, in our DFT code, 16 runs (167 atoms): 40 to 62 s each on one H100.", "HSE06 relaxation and single point, in our DFT code, 6 runs (167 atoms): 23 to 37 s each on one H100.", "the whole cell's rough r²SCAN force constants, by finite differences, in our DFT code, 16 runs (167 atoms): 137 to 196 s each on one H100.", "r²SCAN saddle search and single point, in our DFT code, 10 runs (167 atoms): 198 to 347 s each on 8 vCPUs (AMD EPYC, Intel Xeon).", "HSE06 saddle search and single point, in our DFT code, 10 runs (167 atoms): 29 to 40 s each on one H100.", "the molecule O₂ in each method, in our DFT code (2 atoms): 43 s on one H200."]}